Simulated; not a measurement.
{"material": "R-3m PdCoO₂(01-15) on Pnma ThS₂(001)", "family": "metals on semiconductors and insulators", "design": {"substrate": "ThS2", "film": "PdCoO2", "fit": 1}, "method": "One abrupt interface between two stoichiometric slabs in vacuum, at 0 K, with the film strained to the substrate. Indices are on the axes of each space group's standard setting. Each crystal was relaxed beforehand in r²SCAN+rVV10 in VASP. The learned potential PET-MAD ranked its faces and endings, and with D3 chose the arrangement, and but for magnetic metals and some other magnets set the film's thinning and inner displacements and each slab's far face, which DFT holds as they are. r²SCAN+rVV10 in our DFT code (PAW, 480 eV, dipole correction) relaxed up to 6 Å on each side of the interface, and the same atoms of each slab alone, for up to three pairs of endings. The values are those of the pair with the highest work of separation less the cost of its two cuts, which is the potential's less what the bare slabs gain in DFT. Band edges are those of the unstrained bulk crystals in HSE06, plus any spin–orbit shift from r²SCAN in VASP, lined up by the atoms' potentials in each slab's middle, and followed to the interface along any field there.", "check_against_measurements": {"summary": "The barriers were compared with published measurements on 249 pairs, whatever face was measured and with a pair's two barriers related by its measured gap, and were 0.45 eV off for electrons and 0.53 for holes (root mean square), with the largest misses on wide gaps. Their differences between two substrates under one metal beat predicting none, though for electrons only narrowly without the gaps of over 5 eV, but those between two metals on one substrate didn't: they were 0.44 eV off against 0.38, though 70% of those measured at 0.2 eV or more had the right sign. The works were compared with those of 62 pairs, mostly from liquid drops on ceramics or glass and then raised by 28% (the median by which the solid metals' calculated surface energies exceed their liquids' measured surface tensions), and were 0.76 J/m² too high on average, most of all on nitrides, SiC and diamond, and their differences were worse than predicting none (1.04 against 0.54 J/m²). The dipole is unchecked. Where two metals' barriers were calculated to differ by 0.65 eV or more, the measured difference was typically a third of that, so a ranking of metals is the calculation's, and may not hold in real contacts. The 25 electron barriers that were calculated at 0.6 eV or less, with 1.5 eV or more for holes, were 0.5 eV too low on average. About a fifth of the library was added after this comparison: most of its magnets, ordered alloys and semimetals, every crystal of over 24 atoms, and those with Pr, Nd or a noble gas. Eleven electron barriers with those metals, seven of them Cr's, were then 0.77 eV off, or 0.43 without Cr on BN, which was 2.2 eV too low. Three more were stopped unfinished.", "properties": {"electron barrier": {"bar": "missed, with an error in a change of substrate of 0.63 eV, against a bar of 0.40 and 1.31 for predicting no change", "least_change_taken_as_resolved": "0.65 eV"}, "hole barrier": {"bar": "missed, with an error in a change of substrate of 0.80 eV, against a bar of 0.40 and 1.71 for predicting no change", "least_change_taken_as_resolved": "0.8 eV"}}, "failed": {"a barrier's change between two metals on one substrate": "an error of 0.44 eV, against a bar of 0.40 and 0.38 for predicting no change", "work of separation": "an error in a change of 1.04 J/m², against a bar of 0.45 and 0.54 for predicting no change"}}, "known_limit": "Against measurements of liquid metals on crystals with a gap, this method's works of separation did worse than predicting no change. They are those of ideal, clean faces, and can be many times the measured ones, above all on diamond, SiC and nitrides.", "warnings": ["Nothing tests how far the two crystals would react in time, or whether this interface could be grown. Other faces, endings or oxygen contents can give very different values."], "substrate": {"formula": "ThS2", "space_group": "Pnma", "lattice_lengths_A": [7.269, 4.285, 8.624], "face": "(001)", "cells_in_the_ending": 1, "outer_planes_before_relaxing": "S, Th at 0.4 Å, S at 0.8 Å, S at 2.0 Å", "on_the_relaxed_bare_face": "each element's outermost atom lies at a depth of 0.0 Å for S and 0.8 Å for Th", "hse06_gap_eV": 1.65, "r2scan_rvv10_gap_without_spin_orbit_coupling_eV": 1.3, "spin_orbit_coupling_included": true, "bare_ionisation_energy_eV": 5.45, "bare_electron_affinity_eV": 3.8}, "film": {"formula": "PdCoO2", "space_group": "R-3m", "lattice_lengths_A": [2.817, 2.817, 17.74], "face": "(01-15)", "cells_in_the_ending": 1, "outer_planes_before_relaxing": "Pd, CoO₂ at 1.0 Å, Pd at 2.0 Å, CoO₂ at 3.0 Å", "on_the_relaxed_bare_face": "each element's outermost atom lies at a depth of 0.0 Å for Pd, 0.7 Å for O and 0.9 Å for Co", "note": "The lattice lengths are the unstrained crystal's, and the bare levels the strained film's.", "bare_work_function_eV": 4.37}, "fit": "3 cells of PdCoO₂(01-15) on 2 of ThS₂(001), with [31-4-1] along [1-10], in 62.3 Å² and 144 atoms; the film is strained by +1.4% and +1.3% in the plane and −1.6% along its normal", "values": {"electron_barrier_eV": 0.51, "hole_barrier_eV": 1.13, "work_of_separation_J_per_m2": 2.02, "shortest_distance_across_A": 2.2, "interface_dipole_eV": 0.05}, "standard_errors": {}, "definitions": {"electron_barrier_eV": "The substrate's conduction edge less the Fermi level.", "hole_barrier_eV": "The Fermi level less the substrate's valence edge.", "work_of_separation_J_per_m2": "The energy to part the interface into two relaxed slabs, with the film still strained.", "shortest_distance_across_A": "The shortest distance between an atom of the substrate and one of the film.", "interface_dipole_eV": "How far joining raises the film's levels against the substrate's, from where a common vacuum level puts them."}, "search": ["the learned potential PET-MAD, with D3's dispersion, relaxed 32 placings of 2 pairs of endings, and has a work of separation of 2.32 J/m² for this one", "ThS₂ ends, before relaxing and in one cell of its face, in S, Th at 0.4 Å, S at 0.8 Å, S at 2.0 Å", "PdCoO₂ ends, before relaxing and in one cell of its face, in Pd, CoO₂ at 1.0 Å, Pd at 2.0 Å, CoO₂ at 3.0 Å"], "other_endings": ["in the same DFT with PdCoO₂ ending in CoO₂, Pd at 1.1 Å, CoO₂ at 2.1 Å, which ranks 0.38 J/m² behind: electron barrier 1.00 eV, hole barrier 0.65 eV, dipole +0.96 eV and work of separation 1.64 J/m², with a bare work function of 5.76 eV for PdCoO₂ and O–Th nearest across (its joined cell's furthest atom, of S, moved 0.89 Å)"], "bonding": "shortest distance across 2.20 Å (Pd–S, the film's atom first); contacts within 1.17 times their covalent radii and 0.7 Å of both atoms' shortest: Pd–S 8.0 per nm² at 2.20–2.44 Å, O–Th 4.8 per nm² at 2.42–2.50 Å, Pd–Th 1.6 per nm² at 2.80 Å, Co–Th 1.6 per nm² at 2.96 Å", "structure": {"cell_A": [[4.285, 7.269, 0.0], [-4.285, 7.269, 0.0], [0.0, 0.0, 50.4]], "symbols": "S Th S S Th S S Th S S Th S S Th S S Th S S Th S S Th S S Th S S Th S S Th S S Th S S Th S S Th S S Th S S Th S S Th S S Th S S Th S S Th S S Th S S Th S S Th S S Th S O Co O Pd O Co O Pd O Co O Pd O Co O Pd O Co O Pd O Co O Pd O Co O Pd O Co O Pd O Co O Pd O Co O Pd O Co O Pd O Co O Pd O Co O Pd O Co O Pd O Co O Pd O Co O Pd O Co O Pd O Co O Pd", "substrate_atoms": 72, "positions_from_the_learned_potential_A": [[1.07, 3.37, 6.86], [-1.08, 9.12, 7.7], [3.21, 6.24, 7.58], [-3.22, 8.18, 9.16], [1.06, 5.43, 9.26], [-1.07, 10.75, 9.91], [3.21, 7.06, 11.34], [-3.21, 9.05, 11.79], [1.07, 4.65, 12.12], [-1.07, 9.89, 13.33], [-1.07, 12.72, 13.74], [-3.21, 7.48, 14.15], [1.07, 3.84, 15.61], [-1.07, 9.08, 16.01], [3.21, 6.25, 16.43], [-3.21, 8.29, 17.64], [1.07, 5.46, 18.06], [-1.07, 10.69, 18.46], [3.21, 7.06, 19.92], [1.07, 1.82, 20.33], [1.07, 4.65, 20.74], [-1.07, 9.89, 21.95], [-1.07, 12.72, 22.37], [-3.21, 7.48, 22.78], [1.07, 3.84, 24.23], [-1.07, 9.08, 24.64], [3.21, 6.25, 25.06], [-3.21, 8.29, 26.26], [1.08, 5.49, 26.75], [-1.07, 10.65, 27.11], [3.21, 7.1, 28.46], [1.09, 1.87, 28.89], [1.28, 4.57, 29.45], [-1.07, 9.93, 31.05], [3.21, 5.87, 31.25], [-2.97, 7.25, 30.93], [1.07, 10.64, 6.86], [-1.08, 1.85, 7.7], [-1.07, 6.24, 7.58], [1.07, 8.18, 9.16], [1.06, 12.7, 9.26], [-1.07, 3.48, 9.91], [-1.07, 7.06, 11.34], [1.07, 9.05, 11.79], [1.07, 11.92, 12.12], [-1.07, 2.62, 13.33], [-1.07, 5.45, 13.74], [1.07, 7.48, 14.15], [1.07, 11.11, 15.61], [3.21, 9.08, 16.01], [-1.07, 6.25, 16.43], [1.07, 8.29, 17.64], [-3.21, 5.46, 18.06], [-1.07, 3.43, 18.46], [-1.07, 7.06, 19.92], [1.07, 9.09, 20.33], [1.07, 11.92, 20.74], [-1.07, 2.62, 21.95], [-1.07, 5.45, 22.37], [1.07, 7.48, 22.78], [1.07, 11.11, 24.23], [3.21, 9.08, 24.64], [-1.07, 6.25, 25.06], [1.07, 8.29, 26.26], [-3.22, 5.49, 26.75], [-1.07, 3.44, 27.18], [-1.07, 6.94, 28.34], [1.06, 9.14, 28.89], [0.86, 11.84, 29.45], [-1.07, 2.46, 30.59], [-1.07, 5.26, 30.77], [0.83, 7.24, 30.92], [1.79, 3.05, 43.54], [0.36, 4.21, 43.35], [0.36, 12.71, 43.34], [-2.5, 8.73, 42.42], [0.36, 4.49, 41.55], [0.36, 13.0, 41.5], [-2.5, 6.98, 41.39], [0.36, 2.81, 40.47], [0.36, 13.19, 39.6], [-2.5, 7.15, 39.5], [0.36, 1.13, 39.39], [1.79, 4.24, 38.51], [-2.5, 7.34, 37.62], [0.36, 1.31, 37.51], [-2.5, 9.82, 37.44], [-2.49, 5.68, 36.52], [0.36, 1.49, 35.62], [-2.51, 10.02, 35.58], [0.35, 4.01, 35.47], [-3.92, 7.09, 34.44], [1.76, 3.02, 33.75], [0.36, 4.26, 33.56], [1.85, 5.4, 33.21], [-2.61, 8.72, 32.52], [0.36, 10.32, 43.54], [-1.07, 11.48, 43.35], [-1.07, 5.44, 43.34], [0.36, 8.73, 42.42], [-1.07, 11.76, 41.55], [-1.07, 5.73, 41.5], [0.36, 6.98, 41.39], [-1.07, 10.08, 40.47], [-1.07, 5.92, 39.6], [0.36, 7.15, 39.5], [-1.07, 8.4, 39.39], [0.36, 11.51, 38.51], [0.36, 7.34, 37.62], [-1.07, 8.57, 37.52], [0.36, 9.82, 37.44], [0.36, 5.68, 36.52], [-1.07, 8.76, 35.63], [0.36, 10.02, 35.58], [-1.07, 11.27, 35.49], [-1.07, 7.1, 34.41], [0.39, 10.29, 33.75], [-1.07, 11.43, 33.61], [0.3, 12.67, 33.2], [0.47, 8.72, 32.51], [-1.07, 3.05, 43.54], [1.78, 11.48, 43.35], [1.79, 5.44, 43.34], [3.22, 8.73, 42.42], [-2.5, 4.49, 41.55], [1.79, 5.73, 41.5], [3.22, 6.98, 41.39], [1.79, 10.08, 40.47], [1.79, 5.92, 39.6], [3.22, 7.15, 39.5], [1.79, 8.4, 39.39], [-1.07, 4.24, 38.51], [3.22, 7.34, 37.62], [1.79, 8.58, 37.51], [-1.07, 2.56, 37.42], [3.22, 5.68, 36.52], [1.79, 8.76, 35.62], [-1.07, 2.77, 35.54], [1.79, 11.28, 35.47], [1.78, 7.09, 34.44], [-1.07, 3.07, 33.69], [-2.5, 4.26, 33.56], [-1.07, 5.45, 33.12], [3.22, 8.4, 32.52]], "relaxed_positions_A": [[1.07, 3.37, 6.86], [-1.08, 9.12, 7.7], [3.21, 6.24, 7.58], [-3.22, 8.18, 9.16], [1.06, 5.43, 9.26], [-1.07, 10.75, 9.91], [3.21, 7.06, 11.34], [-3.21, 9.05, 11.79], [1.07, 4.65, 12.12], [-1.07, 9.89, 13.33], [-1.07, 12.72, 13.74], [-3.21, 7.48, 14.15], [1.07, 3.84, 15.61], [-1.07, 9.08, 16.01], [3.21, 6.25, 16.43], [-3.21, 8.29, 17.64], [1.07, 5.46, 18.06], [-1.07, 10.69, 18.46], [3.21, 7.06, 19.92], [1.07, 1.82, 20.33], [1.07, 4.65, 20.74], [-1.07, 9.89, 21.95], [-1.07, 12.72, 22.37], [-3.21, 7.48, 22.78], [1.07, 3.84, 24.23], [-1.07, 9.08, 24.64], [3.21, 6.25, 25.06], [-3.21, 8.29, 26.26], [1.07, 5.46, 26.71], [-1.07, 10.64, 27.1], [3.21, 7.11, 28.49], [1.09, 1.84, 28.91], [1.29, 4.56, 29.44], [-1.07, 9.98, 31.18], [3.21, 5.91, 31.24], [-2.93, 7.23, 30.98], [1.07, 10.64, 6.86], [-1.08, 1.85, 7.7], [-1.07, 6.24, 7.58], [1.07, 8.18, 9.16], [1.06, 12.7, 9.26], [-1.07, 3.48, 9.91], [-1.07, 7.06, 11.34], [1.07, 9.05, 11.79], [1.07, 11.92, 12.12], [-1.07, 2.62, 13.33], [-1.07, 5.45, 13.74], [1.07, 7.48, 14.15], [1.07, 11.11, 15.61], [3.21, 9.08, 16.01], [-1.07, 6.25, 16.43], [1.07, 8.29, 17.64], [-3.21, 5.46, 18.06], [-1.07, 3.43, 18.46], [-1.07, 7.06, 19.92], [1.07, 9.09, 20.33], [1.07, 11.92, 20.74], [-1.07, 2.62, 21.95], [-1.07, 5.45, 22.37], [1.07, 7.48, 22.78], [1.07, 11.11, 24.23], [3.21, 9.08, 24.64], [-1.07, 6.25, 25.06], [1.07, 8.29, 26.26], [-3.21, 5.46, 26.71], [-1.07, 3.43, 27.15], [-1.07, 6.91, 28.36], [1.05, 9.11, 28.91], [0.85, 11.83, 29.44], [-1.07, 2.44, 30.6], [-1.07, 5.24, 30.76], [0.79, 7.23, 30.98], [1.78, 3.12, 43.57], [0.35, 4.28, 43.37], [0.35, 12.78, 43.37], [-2.5, 8.8, 42.44], [0.36, 4.57, 41.57], [0.36, 13.08, 41.52], [-2.5, 7.06, 41.42], [0.36, 2.89, 40.49], [0.36, 13.26, 39.62], [-2.5, 7.23, 39.52], [0.36, 1.21, 39.41], [1.79, 4.32, 38.53], [-2.5, 7.4, 37.64], [0.36, 1.37, 37.54], [-2.5, 9.89, 37.46], [-2.5, 5.74, 36.54], [0.36, 1.54, 35.64], [-2.51, 10.08, 35.6], [0.35, 4.07, 35.49], [-3.93, 7.12, 34.49], [1.75, 3.02, 33.78], [0.37, 4.29, 33.61], [1.85, 5.43, 33.28], [-2.63, 8.72, 32.57], [0.35, 10.39, 43.57], [-1.08, 11.55, 43.37], [-1.07, 5.51, 43.37], [0.36, 8.8, 42.44], [-1.07, 11.84, 41.57], [-1.07, 5.81, 41.52], [0.36, 7.06, 41.42], [-1.07, 10.16, 40.49], [-1.07, 5.99, 39.62], [0.36, 7.23, 39.52], [-1.07, 8.47, 39.41], [0.36, 11.59, 38.53], [0.36, 7.4, 37.64], [-1.07, 8.64, 37.54], [0.36, 9.89, 37.46], [0.36, 5.74, 36.54], [-1.07, 8.81, 35.65], [0.37, 10.08, 35.6], [-1.07, 11.35, 35.48], [-1.07, 7.15, 34.43], [0.4, 10.29, 33.78], [-1.07, 11.42, 33.61], [0.29, 12.7, 33.28], [0.49, 8.72, 32.57], [-1.07, 3.12, 43.57], [1.78, 11.55, 43.37], [1.78, 5.51, 43.37], [3.21, 8.8, 42.44], [-2.5, 4.57, 41.57], [1.78, 5.81, 41.52], [3.21, 7.06, 41.42], [1.79, 10.16, 40.49], [1.79, 5.99, 39.62], [3.21, 7.23, 39.52], [1.79, 8.47, 39.41], [-1.07, 4.32, 38.53], [3.22, 7.41, 37.64], [1.79, 8.64, 37.54], [-1.07, 2.62, 37.45], [3.22, 5.76, 36.53], [1.79, 8.81, 35.64], [-1.07, 2.82, 35.56], [1.8, 11.34, 35.49], [1.79, 7.12, 34.49], [-1.07, 3.09, 33.71], [-2.51, 4.29, 33.61], [-1.07, 5.48, 33.17], [3.21, 8.38, 32.55]], "largest_force_eV_per_A": 0.017}, "run_times": ["structure search with the learned potential PET-MAD and D3 (144 atoms): 475 s on 16 vCPUs (AMD EPYC).", "r²SCAN+rVV10 potentials and edges of a bulk crystal in our DFT code (12 atoms): 7 s on 16 vCPUs (AMD EPYC).", "HSE06 band edges of a bulk crystal in our DFT code (12 atoms): 9 s on 16 vCPUs (AMD EPYC).", "r²SCAN+rVV10 relaxation of a slab in our DFT code, 5 runs (72 to 144 atoms): 59 to 562 s each on 16 vCPUs (AMD EPYC).", "r²SCAN+rVV10 single point of a slab in our DFT code, 5 runs (72 to 144 atoms): 32 to 419 s each on 16 vCPUs (AMD EPYC, Intel Xeon)."]}